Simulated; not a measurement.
{"property": "segregation of a dopant, solute or vacancy to a planar fault", "host": "MoSi2", "host_structure": "C11b", "fault": "stacking fault on (1 1 0), with a shift of 1/4[1 -1 1]", "guest": "Ge on a site of Mo", "series": ["Guests on sites of Mo at the stacking fault on (1 1 0), with a shift of 1/4[1 -1 1] in C11b MoSi2"], "definition": "A segregation energy is that of the cell with the guest at a site, less that with it at the reference, 12.4 Å from the fault's middle. A negative one means that the fault binds the guest.", "method": "r²SCAN, with plane waves and PAW, in a fixed periodic cell of 132 sites, in which the faults lie 25 Å apart and the guest 9.0 Å from its images. The learned potential PET-MAD, which knows no charge, relaxed 15 starts, with the guest or its neighbours pushed off each site. r²SCAN relaxed every atom, from each ideal site, keeping each start's symmetry. The plane waves faded out smoothly about a cutoff of 450 eV, with Gaussian smearing of 0.2 eV, and energies are taken to zero width. It was relaxed on 3×3×1 k-points, and its energy is on 8×8×2. The DFT code's search for lower electronic states ran on each final structure, on the coarser mesh, and included magnetic ones. PBEsol and RPBE repeated the main sites as single points on r²SCAN's structures, at 300 and 300 eV. The structures were scaled by 0.998 for PBEsol and 1.010 for RPBE, which brings the pure host to that functional's own volume. There is no spin–orbit coupling, and no vibration or temperature. Neighbours are listed out to 3.14 Å, or to 1.22 times the nearest one's distance if that is more.", "known_errors": "These segregation energies haven't been checked against measurements. Wider or longer cells, or denser k-meshes, moved the energies of ten substitutional solutes in nonmagnetic elemental metals by 0.005 eV (5%) on average, and at most by 0.02. Larger cells weren't tried in compounds. A search with three times the starts and no symmetry changed one of 13 cases drawn at random, none of them an interstitial, by over 0.01 eV. That was Ni in TiN, by 0.06, which can leave its site in several directions. A metal's expansion is an estimate, corrected by the finer mesh's stress and a guessed stiffness, and can differ by 0.05 Å from its relaxed structure's.", "segregation_energy_on_the_site_nearest_the_fault's_middle_eV": {"r2SCAN": -0.223, "PBEsol": -0.147, "RPBE": -0.118}, "agreement": "The methods agree on the sign. They span 0.105, or 65% of their mean size.", "lowest_site_near_the_fault": {"height_ang": -3.35, "segregation_energy_eV": {"r2SCAN": -0.348, "PBEsol": -0.281, "RPBE": -0.28}}, "sites": [{"height_ang": -1.1, "segregation_energy_eV": {"r2SCAN": -0.223, "PBEsol": -0.147, "RPBE": -0.118}, "r2SCAN": {"without_the_guest": {"neighbours_ang": "2 Si at 2.573, 4 Si at 2.595, 2 Si at 2.606, 2 Si at 2.630", "bader_charge_e": 0.14}, "neighbours_ang": "2 Si at 2.494, 2 Si at 2.631, 2 Si at 2.639, 2 Si at 2.731, 2 Si at 2.745, 1 Mo at 3.045, 1 Mo at 3.051", "move_off_the_site_ang": 0.24, "bader_charge_e": -0.11, "segregation_on_the_coarser_mesh_eV": -0.285}}, {"height_ang": -3.35, "segregation_energy_eV": {"r2SCAN": -0.348, "PBEsol": -0.281, "RPBE": -0.28}, "r2SCAN": {"without_the_guest": {"neighbours_ang": "2 Si at 2.596, 2 Si at 2.601, 2 Si at 2.607, 2 Si at 2.612, 2 Si at 2.623", "bader_charge_e": 0.16}, "neighbours_ang": "2 Si at 2.542, 1 Si at 2.680, 3 Si at 2.692, 2 Si at 2.696, 1 Si at 2.896, 1 Si at 2.902, 2 Mo at 2.969", "move_off_the_site_ang": 0.31, "bader_charge_e": -0.12, "segregation_on_the_coarser_mesh_eV": -0.354}}, {"height_ang": -5.61, "segregation_energy_eV": {"r2SCAN": 0.028}, "r2SCAN": {"without_the_guest": {"neighbours_ang": "2 Si at 2.597, 4 Si at 2.603, 2 Si at 2.609, 2 Si at 2.624", "bader_charge_e": 0.16}, "neighbours_ang": "2 Si at 2.667, 6 Si at 2.687, 2 Si at 2.770, 2 Mo at 3.127", "move_off_the_site_ang": 0.1, "bader_charge_e": -0.04, "segregation_on_the_coarser_mesh_eV": 0.032}}, {"height_ang": -10.15, "segregation_energy_eV": {"r2SCAN": 0.007}, "r2SCAN": {"without_the_guest": {"neighbours_ang": "8 Si at 2.604, 2 Si at 2.622", "bader_charge_e": 0.16}, "neighbours_ang": "3 Si at 2.685, 5 Si at 2.691, 2 Si at 2.751, 2 Mo at 3.162, 2 Mo at 3.244", "move_off_the_site_ang": 0.05, "bader_charge_e": -0.04, "segregation_on_the_coarser_mesh_eV": 0.005}}, {"height_ang": -12.41, "role": "the reference", "stands_at_eV": 0.0, "r2SCAN": {"without_the_guest": {"neighbours_ang": "8 Si at 2.604, 2 Si at 2.622", "bader_charge_e": 0.16}, "neighbours_ang": "2 Si at 2.684, 4 Si at 2.690, 4 Si at 2.721, 4 Mo at 3.202", "move_off_the_site_ang": 0.0, "bader_charge_e": -0.04}}], "relaxation_volume_at_the_reference_from_the_cell's_pressure_r2SCAN_ang3": 7.4, "clean_fault_r2SCAN": {"energy_mJ_per_m2": 323, "expansion_along_the_normal_ang": -0.08, "volume_for_each_site_ang3": 13.32}, "perfect_crystal_r2SCAN": {"space_group": "I4/mmm (139)", "unstrained_cell_to_which_the_indices_refer": {"a_ang": 3.202, "b_ang": 3.202, "c_ang": 7.818, "alpha": 90.0, "beta": 90.0, "gamma": 90.0}, "bulk_modulus_at_fixed_shape_and_sites_GPa": 222}, "structures_r2SCAN": {"about": "The atoms are those nearest the guest, in Å from it, with z along the fault's normal.", "cell_ang": [[9.035, 0.0, 0.0], [4.496, 7.837, 0.0], [-2.259, 0.0, 24.824]], "at_a_height_of_-1.1_ang": ["Ge 0.000 0.000 0.000", "Si -1.158 -0.659 -2.107", "Si 1.155 0.668 -2.109", "Si -2.258 -1.320 0.282", "Si 2.256 1.326 0.280", "Si 0.010 -2.627 0.224", "Si -0.014 2.631 0.220", "Si 2.349 -1.363 0.260", "Si -2.351 1.368 0.260", "Si -0.006 -1.270 2.432", "Si -0.001 1.273 2.433", "Mo 1.153 -1.963 -2.022", "Mo -1.156 1.971 -2.023", "Mo 2.278 0.018 2.484", "Mo -2.285 -0.013 2.485", "Si -1.131 -3.268 -2.030", "Si 1.127 3.276 -2.031", "Si 3.409 -0.650 -2.023", "Si -3.412 0.657 -2.022", "Si 2.244 -2.602 2.488", "Si -2.250 2.607 2.488", "Si 2.263 2.603 2.483", "Si -2.270 -2.598 2.482", "Mo -0.002 0.003 -4.291", "Mo -3.378 -1.955 -2.025", "Mo 3.375 1.963 -2.025", "Mo -2.250 -3.915 0.230", "Mo -4.520 0.003 0.248", "Mo 0.012 -3.902 2.471", "Mo -0.019 3.905 2.470"], "at_the_reference": ["Ge 0.000 0.000 0.000", "Si -2.323 -1.345 0.000", "Si 2.323 1.345 0.000", "Si -0.045 2.689 0.000", "Si -2.310 1.377 0.000", "Si 2.310 -1.377 0.000", "Si 0.045 -2.689 0.000", "Si -1.123 -0.650 2.392", "Si -1.123 -0.650 -2.392", "Si 1.123 0.650 2.392", "Si 1.123 0.650 -2.392", "Mo -1.133 1.956 2.268", "Mo -1.133 1.957 -2.268", "Mo 1.133 -1.957 2.268", "Mo 1.133 -1.956 -2.268", "Si -3.399 0.648 2.280", "Si 1.129 3.271 2.280", "Si -3.399 0.648 -2.280", "Si 1.129 3.271 -2.280", "Si -1.129 -3.271 2.280", "Si 3.399 -0.648 2.280", "Si -1.129 -3.271 -2.280", "Si 3.399 -0.648 -2.280", "Mo -3.366 -1.949 2.272", "Mo 3.366 1.949 -2.272", "Mo -3.366 -1.949 -2.272", "Mo 3.366 1.949 2.272", "Mo 2.248 3.918 0.000", "Mo 4.517 0.000 0.000", "Mo 0.000 0.000 -4.567"]}, "run_times": ["r²SCAN relaxation of the perfect crystal, in the DFT code (3 atoms): 56 s on 8 vCPUs (AMD EPYC).", "a search of a boundary's structures on the learned potential PET-MAD (33 atoms): 34 s on 16 vCPUs (Intel Xeon).", "r²SCAN relaxation of a fault, with single points of it and of the perfect crystal, in the DFT code (33 atoms): 749 s on 16 vCPUs (AMD EPYC).", "a search of a guest's sites and forms on the learned potential PET-MAD (132 atoms): 49 s on 16 vCPUs (AMD EPYC).", "r²SCAN runs of the wide cell without a guest, in the DFT code, 2 runs (132 atoms): 128 to 306 s each on 16 vCPUs (AMD EPYC).", "r²SCAN relaxation and single point of a guest at one site, in the DFT code, 5 runs (132 atoms): 1,014 to 2,238 s each on 16 vCPUs (Intel Xeon, Intel Xeon 6975P-C).", "PBEsol search for the perfect crystal's volume, in the DFT code (3 atoms): 12 s on 8 vCPUs (AMD EPYC).", "PBEsol single points on r²SCAN's structures, in the DFT code, 3 runs (132 atoms): 325 to 588 s each on 16 vCPUs (AMD EPYC 9755, Intel Xeon, Intel Xeon Platinum 8488C).", "RPBE search for the perfect crystal's volume, in the DFT code (3 atoms): 15 s on 8 vCPUs (AMD EPYC).", "RPBE single points on r²SCAN's structures, in the DFT code, 3 runs (132 atoms): 375 to 435 s each on 16 vCPUs (Intel Xeon 6975P-C)."]}